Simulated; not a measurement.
{"formula": "Y5PdGa2", "space_group": "Pbam", "property": "Bader charges", "method": {"name": "r²SCAN, with Bader's analysis of the density", "program": "our DFT code", "known_error": "In our tests on over 100 crystals, our DFT code's and VASP's mean charges of an element differed by 0.01 e in the median, and by about 0.3 e at most, in perchlorates, where our DFT code's match a calculation with all the electrons."}, "notes": ["Sites are numbered by element in the order of the structure's list, and are given only where an element's atoms differ by 0.05 e or more.", "A Bader charge is not an oxidation state: in a salt it's usually smaller, and in an alloy it also counts how the atoms share the space.", "Our own script averages the atoms' charges, and gives any maximum of the density on a bond between two like atoms of a non-metal or metalloid to those atoms.", "Electrons between the atoms, as in an electride, count as an atom's unless the density has a maximum there."], "values": {"mean_charges_e": {"Y": 1.43, "Pd": -2.6, "Ga": -2.27}, "charges_of_unlike_sites_e": {"Y1": 1.32, "Y2": 1.5, "Y3": 1.42}, "mean_basin_volumes_Å3": {"Y": 18.8, "Pd": 37.7, "Ga": 36.9}}, "structure": {"cell": {"a": 7.281, "b": 12.303, "c": 4.584}, "sites": [["Y", "2a", 0, 0, 0], ["Y", "4g", 0.1514, 0.2854, 0], ["Y", "4h", 0.1845, 0.5847, 0.5], ["Pd", "2c", 0, 0.5, 0], ["Ga", "4h", 0.0765, 0.8345, 0.5]], "relaxed_in": "r²SCAN", "starting_structure": "a guess, made by putting other elements into a known structure and scaling its cell"}, "ground_state": {"method": "r²SCAN", "program": "our DFT code", "energy_above_hull_meV_per_atom": 50, "magnetic_order": "none"}, "run_times": {"this_property": ["Our DFT code, r²SCAN single point with Bader charges (16 atoms, 210 k-points): 12 s on 16 vCPUs (AMD EPYC)."]}}